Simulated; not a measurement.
{"material": "Fm-3m LiH(100) on F-43m LuNiSb(100)", "family": "junctions of semiconductors and insulators", "design": {"substrate": "LuNiSb", "film": "LiH", "fit": 1}, "method": "One abrupt interface between two stoichiometric slabs in vacuum, at 0 K, with the film strained to the substrate. Indices are on the axes of each space group's standard setting. Each crystal was relaxed beforehand in r²SCAN+rVV10 in VASP. The learned potential PET-MAD ranked its faces and endings, and with D3 chose the arrangement, and but for magnetic metals and some other magnets set the film's thinning and inner displacements and each slab's far face, which DFT holds as they are. r²SCAN+rVV10 in our DFT code (PAW, 480 eV, dipole correction) relaxed up to 6 Å on each side of the interface, and the same atoms of each slab alone, for up to three pairs of endings. The values are those of the pair with the highest work of separation less the cost of its two cuts, which is the potential's less what the bare slabs gain in DFT. Band edges are those of the unstrained bulk crystals in HSE06, plus any spin–orbit shift from r²SCAN in VASP, lined up by the atoms' potentials in each slab's middle, and followed to the interface along any field there.", "check_against_measurements": {"summary": "The valence offsets were compared with published measurements on 103 pairs, whatever face was measured, and the conduction offsets on 40, many of them derived from measured gaps. They were 0.91 and 0.93 eV off (root mean square). Half of the valence offsets were within 0.38 eV, but 19 missed by over 1 eV, and the worst by 3.9 eV. Sorted afterwards, those with a face that is said to be made neutral by a partly filled plane, or with a warning of a field, did no better than predicting no change, and those with a gap of over 6 eV were about 1.2 eV off. The work and the dipole are unchecked. About a fifth of the library was added after this comparison: most of its magnets, ordered alloys and semimetals, every crystal of over 24 atoms, and those with Pr, Nd or a noble gas.", "properties": {"valence offset": {"bar": "missed, with a mean error in a change of 0.92 eV, against a bar of 0.35 and 1.76 for predicting no change", "least_change_taken_as_resolved": "0.95 eV"}, "conduction offset": {"bar": "missed, with a mean error in a change of 0.70 eV, against a bar of 0.35 and 1.42 for predicting no change", "least_change_taken_as_resolved": "0.95 eV"}}}, "known_limit": "Where our DFT code holds a lanthanide's 4f shell in the core, it uses pslibrary's PAW files with an added f projector. That projector was set by agreement with VASP, so a repeat in VASP isn't wholly independent. Our DFT code often warns that a k-mesh, which is shifted off Γ, lacks the crystal's symmetry. For 107 bulk crystals with that warning, the HSE06 gaps were within 0.1 eV of VASP's. Its effect on the slabs is untested.", "warnings": ["The 4f electrons of Lu are held in the core, as for a trivalent atom, by pslibrary's PAW files with an added f projector that was set by agreement with VASP.", "Nothing tests how far the two crystals would react in time, or whether this interface could be grown. Other faces, endings or oxygen contents can give very different values."], "caution": "Some of these results are doubtful; see the notes after them.", "substrate": {"formula": "LuNiSb", "space_group": "F-43m", "lattice_lengths_A": [6.199, 6.199, 6.199], "face": "(100)", "cells_in_the_ending": 2, "outer_planes_before_relaxing": "Ni, Lu₂Sb₂ at 1.5 Å", "on_the_relaxed_bare_face": "each element's outermost atom lies at a depth of 0.0 Å for Ni, 1.1 Å for Sb and 1.2 Å for Lu", "hse06_gap_eV": 0.34, "r2scan_rvv10_gap_without_spin_orbit_coupling_eV": 0.32, "spin_orbit_coupling_included": true, "bare_ionisation_energy_eV": 3.75, "bare_electron_affinity_eV": 3.4}, "film": {"formula": "LiH", "space_group": "Fm-3m", "lattice_lengths_A": [3.991, 3.991, 3.991], "face": "(100)", "cells_in_the_ending": 1, "outer_planes_before_relaxing": "LiH, LiH at 2.0 Å", "on_the_relaxed_bare_face": "each element's outermost atom lies at a depth of 0.0 Å for H and 0.0 Å for Li", "note": "The lattice lengths are the unstrained crystal's, and the bare levels the strained film's.", "hse06_gap_eV": 3.96, "r2scan_rvv10_gap_without_spin_orbit_coupling_eV": 3.59, "spin_orbit_coupling_included": false, "bare_ionisation_energy_eV": 5.15, "bare_electron_affinity_eV": 1.18}, "fit": "5 cells of LiH(100) on 2 of LuNiSb(100), with [031] along [001], in 38.4 Å² and 138 atoms; the film is strained by −1.8% and −1.8% in the plane and +0.9% along its normal", "values": {"valence_offset_eV": -2.78, "conduction_offset_eV": 0.84, "work_of_separation_J_per_m2": 1.18, "shortest_distance_across_A": 1.59, "interface_dipole_eV": -1.38, "alignment": "straddling (type I), with the lower conduction edge in LuNiSb and the higher valence edge in LuNiSb"}, "standard_errors": {}, "definitions": {"valence_offset_eV": "The film's valence edge less the substrate's.", "conduction_offset_eV": "The film's conduction edge less the substrate's.", "work_of_separation_J_per_m2": "The energy to part the interface into two relaxed slabs, with the film still strained.", "shortest_distance_across_A": "The shortest distance between an atom of the substrate and one of the film.", "interface_dipole_eV": "How far joining raises the film's levels against the substrate's, from where a common vacuum level puts them."}, "search": ["the learned potential PET-MAD, with D3's dispersion, relaxed 32 placings, and has a work of separation of 1.22 J/m² for this one", "LuNiSb(100) is made neutral by a partly filled outer plane, and ends, before relaxing and in 2 cells of its face, in Ni, Lu₂Sb₂ at 1.5 Å", "LiH ends, before relaxing and in one cell of its face, in LiH, LiH at 2.0 Å"], "other_endings": [], "bonding": "shortest distance across 1.59 Å (H–Ni, the film's atom first); contacts within 1.17 times their covalent radii and 0.7 Å of both atoms' shortest: H–Ni 5.2 per nm² at 1.59–1.69 Å, H–Lu 2.6 per nm² at 2.19 Å, Li–Sb 5.2 per nm² at 2.99–3.02 Å, Li–Lu 2.6 per nm² at 3.30 Å", "structure": {"cell_A": [[4.383, 4.383, 0.0], [-4.383, 4.383, 0.0], [0.0, 0.0, 56.0]], "symbols": "Ni Lu Sb Lu Sb Ni Ni Lu Sb Lu Sb Ni Ni Lu Sb Lu Sb Ni Ni Lu Sb Lu Sb Ni Ni Lu Sb Lu Sb Ni Ni Lu Sb Lu Sb Ni Ni Lu Sb Lu Sb Ni Ni Lu Sb Lu Sb Ni Li H Li H Li H Li H Li H Li H Li H Li H Li H Li H Li H Li H Li H Li H Li H Li H Li H Li H Li H Li H Li H Li H Li H Li H Li H Li H Li H Li H Li H Li H Li H Li H Li H Li H Li H Li H Li H Li H Li H Li H Li H Li H Li H Li H Li H", "substrate_atoms": 48, "positions_from_the_learned_potential_A": [[-0.0, 6.57, 7.02], [2.13, 2.19, 8.25], [-0.0, 4.37, 8.17], [-2.13, 2.19, 8.25], [-0.0, 0.01, 8.17], [-2.19, 4.38, 9.79], [2.19, 4.38, 9.79], [0.0, 8.76, 11.32], [-2.19, 2.19, 11.33], [-0.0, 4.39, 11.32], [2.19, 2.19, 11.33], [0.0, 6.57, 12.87], [0.0, 2.19, 12.87], [2.19, 2.19, 14.42], [0.0, 4.38, 14.42], [-2.19, 2.19, 14.42], [0.0, 0.0, 14.42], [-2.19, 4.38, 15.97], [2.19, 4.38, 15.97], [-4.38, 4.38, 17.52], [-2.19, 2.19, 17.52], [0.0, 4.38, 17.52], [2.19, 2.19, 17.52], [0.0, 6.57, 19.06], [0.0, 2.19, 19.06], [2.19, 2.19, 20.61], [0.0, 4.38, 20.61], [-2.19, 2.19, 20.61], [0.0, 0.0, 20.61], [-2.19, 4.38, 22.16], [2.19, 4.38, 22.16], [-4.38, 4.38, 23.71], [-2.19, 2.19, 23.71], [0.0, 4.38, 23.71], [2.19, 2.19, 23.71], [0.0, 6.57, 25.26], [0.0, 2.19, 25.26], [2.19, 2.19, 26.82], [0.0, 4.39, 26.82], [-2.19, 2.2, 26.81], [-4.38, 4.38, 26.8], [-2.17, 4.38, 28.35], [2.18, 4.38, 28.34], [-0.02, 8.68, 29.87], [-2.15, 2.21, 29.92], [0.03, 4.44, 29.92], [2.16, 2.17, 29.96], [-0.02, 2.11, 31.36], [0.14, 6.94, 48.92], [1.02, 5.19, 48.98], [1.01, 5.19, 46.99], [0.14, 6.94, 46.99], [1.89, 3.43, 44.99], [1.01, 5.18, 44.99], [1.01, 5.18, 42.98], [-1.62, 1.68, 42.98], [0.14, 6.94, 40.97], [1.01, 5.18, 40.97], [1.01, 5.18, 38.95], [-0.74, 4.31, 38.95], [0.14, 6.92, 36.99], [1.02, 5.18, 36.96], [1.03, 5.16, 34.96], [0.13, 6.96, 35.01], [0.17, 6.79, 32.76], [1.01, 5.14, 32.96], [-1.61, 1.68, 48.92], [3.65, 4.31, 48.98], [3.64, 4.31, 46.99], [-1.61, 1.68, 46.99], [0.14, 6.94, 44.99], [3.64, 4.31, 44.99], [3.64, 4.31, 42.98], [-3.37, 5.18, 42.98], [-1.62, 1.68, 40.97], [3.64, 4.31, 40.97], [3.64, 4.31, 38.95], [1.89, 3.43, 38.95], [-1.63, 1.68, 37.0], [3.64, 4.32, 36.98], [3.64, 4.31, 35.12], [-1.6, 1.64, 34.91], [2.58, 6.19, 32.9], [-0.31, 0.57, 31.94], [-0.74, 4.31, 48.92], [0.14, 2.56, 48.98], [0.14, 2.56, 46.99], [-0.74, 4.31, 46.99], [-3.37, 5.18, 44.99], [0.14, 2.55, 44.99], [0.14, 2.55, 42.98], [1.89, 3.43, 42.98], [-0.74, 4.31, 40.97], [0.14, 2.55, 40.97], [0.14, 2.55, 38.95], [-1.62, 1.68, 38.95], [-0.74, 4.31, 36.97], [0.14, 2.55, 36.96], [0.14, 2.54, 35.03], [-0.72, 4.28, 34.99], [-0.8, 4.31, 33.1], [0.08, 2.67, 32.82], [1.89, 3.43, 48.92], [-1.61, 6.06, 48.98], [-1.62, 6.06, 46.99], [1.89, 3.43, 46.99], [-0.74, 4.31, 44.99], [-1.62, 6.06, 44.99], [-1.62, 6.06, 42.98], [0.14, 6.94, 42.98], [1.89, 3.43, 40.97], [-1.62, 6.06, 40.97], [-1.62, 6.06, 38.95], [-3.37, 5.18, 38.95], [1.88, 3.43, 36.99], [-1.62, 6.06, 36.97], [-1.58, 6.11, 34.99], [1.91, 3.45, 34.94], [1.83, 3.34, 32.71], [-1.52, 6.08, 33.15], [-3.37, 5.19, 48.92], [-2.49, 3.43, 48.98], [-2.49, 3.43, 46.99], [-3.37, 5.19, 46.99], [-1.62, 1.68, 44.99], [-2.49, 3.43, 44.99], [-2.49, 3.43, 42.98], [-0.74, 4.31, 42.98], [-3.37, 5.18, 40.97], [-2.49, 3.43, 40.97], [-2.49, 3.43, 38.95], [0.14, 6.94, 38.95], [-3.35, 5.19, 36.99], [-2.49, 3.43, 36.97], [-2.54, 3.42, 35.0], [-3.41, 5.21, 34.96], [-3.16, 5.18, 33.02], [-2.62, 3.46, 33.16]], "relaxed_positions_A": [[0.0, 6.57, 7.02], [2.13, 2.19, 8.25], [-0.0, 4.37, 8.17], [-2.13, 2.19, 8.25], [-0.0, 0.01, 8.17], [-2.19, 4.38, 9.79], [2.19, 4.38, 9.79], [0.0, 8.76, 11.32], [-2.19, 2.19, 11.33], [-0.0, 4.39, 11.32], [2.19, 2.19, 11.33], [0.0, 6.57, 12.87], [0.0, 2.19, 12.87], [2.19, 2.19, 14.42], [0.0, 4.38, 14.42], [-2.19, 2.19, 14.42], [0.0, 0.0, 14.42], [-2.19, 4.38, 15.97], [2.19, 4.38, 15.97], [-4.38, 4.38, 17.52], [-2.19, 2.19, 17.52], [0.0, 4.38, 17.52], [2.19, 2.19, 17.52], [0.0, 6.57, 19.06], [0.0, 2.19, 19.06], [2.19, 2.19, 20.61], [0.0, 4.38, 20.61], [-2.19, 2.19, 20.61], [0.0, 0.0, 20.61], [-2.19, 4.38, 22.16], [2.19, 4.38, 22.16], [-4.38, 4.38, 23.71], [-2.19, 2.19, 23.71], [0.0, 4.38, 23.71], [2.19, 2.19, 23.71], [0.0, 6.57, 25.26], [0.0, 2.19, 25.26], [2.18, 2.19, 26.81], [-0.0, 4.39, 26.8], [-2.18, 2.19, 26.81], [-4.38, 4.38, 26.79], [-2.17, 4.38, 28.33], [2.17, 4.37, 28.33], [-0.03, 8.66, 29.84], [-2.16, 2.21, 29.91], [0.03, 4.42, 29.89], [2.14, 2.16, 29.95], [-0.03, 2.09, 31.34], [0.14, 6.95, 49.01], [1.02, 5.2, 49.07], [1.02, 5.19, 47.08], [0.14, 6.95, 47.08], [1.89, 3.44, 45.08], [1.02, 5.19, 45.08], [1.02, 5.19, 43.07], [-1.61, 1.69, 43.07], [0.14, 6.95, 41.06], [1.02, 5.19, 41.06], [1.02, 5.19, 39.04], [-0.74, 4.32, 39.04], [0.15, 6.93, 37.03], [1.02, 5.19, 37.03], [1.03, 5.18, 34.96], [0.13, 6.97, 35.08], [0.18, 6.81, 32.7], [1.02, 5.13, 32.95], [-1.61, 1.69, 49.01], [3.65, 4.32, 49.07], [3.64, 4.32, 47.08], [-1.61, 1.69, 47.08], [0.14, 6.95, 45.08], [3.65, 4.32, 45.08], [3.65, 4.32, 43.07], [-3.37, 5.19, 43.07], [-1.61, 1.69, 41.06], [3.65, 4.32, 41.06], [3.65, 4.32, 39.04], [1.89, 3.44, 39.04], [-1.62, 1.69, 37.04], [3.64, 4.32, 37.04], [3.65, 4.31, 35.15], [-1.6, 1.66, 34.97], [2.59, 6.19, 32.89], [-0.31, 0.53, 31.91], [-0.74, 4.32, 49.01], [0.14, 2.57, 49.07], [0.14, 2.56, 47.08], [-0.74, 4.32, 47.08], [-3.37, 5.19, 45.08], [0.14, 2.56, 45.08], [0.14, 2.56, 43.07], [1.89, 3.44, 43.07], [-0.74, 4.32, 41.06], [0.14, 2.56, 41.06], [0.14, 2.56, 39.04], [-1.61, 1.69, 39.04], [-0.74, 4.32, 37.01], [0.14, 2.56, 37.02], [0.14, 2.54, 35.03], [-0.72, 4.29, 35.01], [-0.78, 4.3, 33.08], [0.08, 2.64, 32.83], [1.89, 3.44, 49.01], [-1.61, 6.07, 49.07], [-1.61, 6.07, 47.08], [1.89, 3.44, 47.08], [-0.74, 4.32, 45.08], [-1.61, 6.07, 45.08], [-1.61, 6.07, 43.07], [0.14, 6.95, 43.07], [1.89, 3.44, 41.06], [-1.61, 6.07, 41.06], [-1.61, 6.07, 39.04], [-3.37, 5.19, 39.04], [1.88, 3.44, 37.04], [-1.62, 6.07, 37.04], [-1.58, 6.13, 35.0], [1.91, 3.46, 34.99], [1.83, 3.35, 32.67], [-1.52, 6.11, 33.16], [-3.37, 5.19, 49.01], [-2.49, 3.44, 49.07], [-2.49, 3.44, 47.08], [-3.36, 5.19, 47.08], [-1.61, 1.69, 45.08], [-2.49, 3.44, 45.08], [-2.49, 3.44, 43.07], [-0.74, 4.32, 43.07], [-3.37, 5.19, 41.06], [-2.49, 3.44, 41.06], [-2.49, 3.44, 39.04], [0.14, 6.95, 39.04], [-3.35, 5.2, 37.04], [-2.49, 3.44, 37.04], [-2.54, 3.43, 35.01], [-3.4, 5.21, 35.0], [-3.16, 5.18, 32.99], [-2.61, 3.46, 33.17]], "largest_force_eV_per_A": 0.011}, "notes_on_the_results": {"warnings": ["LuNiSb's bare levels, and so the dipole, are those of its partly filled plane, and may be far from a real surface's. So may the line-up, where the crystals hardly bond.", "The joined cell has rearranged, moving an atom of H in LiH by 1.3 Å, and another search could end elsewhere.", "The crystals have begun to react or mix, and the values include that. These atoms have lost at least half of their shortest bonds to their own crystal, and are bonded to the other: 1 H of LiH (from Li to Ni)."]}, "run_times": ["structure search with the learned potential PET-MAD and D3 (138 atoms): 153 s on 16 vCPUs (AMD EPYC).", "r²SCAN+rVV10 potentials and edges of a bulk crystal in our DFT code (3 atoms): 5 s on 16 vCPUs (AMD EPYC).", "HSE06 band edges of a bulk crystal in our DFT code (3 atoms): 75 s on 16 vCPUs (AMD EPYC).", "r²SCAN+rVV10 potentials and edges of a bulk crystal in our DFT code (2 atoms): 5 s on 16 vCPUs (AMD EPYC).", "HSE06 band edges of a bulk crystal in our DFT code (2 atoms): 6 s on 16 vCPUs (Intel Xeon).", "r²SCAN+rVV10 relaxation of a slab in our DFT code, 2 runs (48 to 138 atoms): 522 to 2,212 s each on 16 vCPUs (AMD EPYC).", "r²SCAN+rVV10 single point of a slab in our DFT code, 2 runs (48 to 138 atoms): 260 to 794 s each on 16 vCPUs (Intel Xeon).", "r²SCAN+rVV10 relaxation of a slab in our DFT code (90 atoms): 31 s on 16 vCPUs (AMD EPYC).", "r²SCAN+rVV10 single point of a slab in our DFT code (90 atoms): 12 s on 16 vCPUs (AMD EPYC)."]}